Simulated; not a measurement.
{"formula": "LaIrC2", "space_group": "Amm2", "property": "orbital make-up of the electronic states", "method": {"name": "r²SCAN, with Löwdin's projections of the states", "program": "our DFT code", "known_error": "In our tests on 61 crystals, our DFT code and VASP agreed within 0.05 eV on a centre and 1 point on a share nine times in ten, but another choice of orbitals often changes a share by 10 to 60% of itself, and typically moves a centre by 0.1 eV, or by 0.3 for an early metal's d and 0.7 for a metal's p."}, "notes": ["Our DFT code projects the states on free atoms' orbitals, made orthogonal by Löwdin's method, and our own script averages over energy, so counts and shares are approximate.", "A shell's centre is the mean energy of the middle 80% of its filled states, over all its element's atoms, and its marks are the means around their 10% and 90% points. Its count includes its share of the bonds, so a formally empty shell has one too.", "Energies are from the Fermi level, and states are counted down to −12 eV, or −17 for La 5d and C 2p. A shell may have gaps between its marks, so its centre is a mean and needn't be a level. Weight in a distant band can pull a mark far out, and the centre too.", "Densities of states are of both spins, and are converged to about 5%, except beside narrow peaks and in dips. Those at the Fermi level are averaged over about 0.1 eV, so beside a steep edge they take in its tail.", "The rest of the states lies in shells that aren't named, such as most elements' outer s, or in no orbital, as between the atoms. Most metals' empty p shells aren't projected on, so their neighbours' counts and shares take in part of that weight.", "The d shell of La is wide enough to take in part of the neighbours' states, so its weight in the filled states and at the Fermi level can be too high.", "The f shell of La is empty in the free atom, so its count is mixed in from other states, and its weight in the filled states and at the Fermi level depends much on the projection.", "These states are calculated without spin–orbit coupling, which would split Ir 5d."], "caution": "The crystal's structure or ground state is in some doubt; see the notes after the results.", "values": {"filled_shells": {"La 5d": {"electrons_per_atom": 1.8, "centre_eV": -3.65, "lower_mark_eV": -9.0, "upper_mark_eV": -0.8}, "La 4f": {"electrons_per_atom": 0.2, "centre_eV": -2.25, "lower_mark_eV": -5.9, "upper_mark_eV": -0.4}, "Ir 5d": {"electrons_per_atom": 7.7, "centre_eV": -3.03, "lower_mark_eV": -6.5, "upper_mark_eV": -1.1}, "C 2p": {"electrons_per_atom": 3.1, "centre_eV": -5.22, "lower_mark_eV": -10.3, "upper_mark_eV": -1.5}}, "states_at_the_fermi_level_per_eV_per_atom": 0.17, "mean_states_per_eV_per_atom_in_ranges_from_the_fermi_level": {"−1.5 to 0 eV": 0.38, "−0.3 to 0 eV": 0.19, "0 to 0.3 eV": 0.17, "0 to 1.5 eV": 0.31}, "shares_at_the_fermi_level_percent": {"Ir 5d": 32, "C 2p": 26, "La 5d": 25, "La 4f": 7, "the rest": 11}, "states_at_the_fermi_level_per_eV_per_atom_of_its_element": {"La 5d": 0.17, "La 4f": 0.046, "Ir 5d": 0.21, "C 2p": 0.085}}, "structure": {"cell": {"a": 3.924, "b": 4.663, "c": 6.646}, "sites": [["La", "2a", 0, 0, 0], ["Ir", "2b", 0.5, 0, 0.381], ["C", "4e", 0.5, 0.1465, 0.6849]], "relaxed_in": "r²SCAN", "starting_structure": "a guess, made by putting other elements into a structure that a learned potential had relaxed, and scaling its cell"}, "ground_state": {"method": "r²SCAN", "program": "our DFT code", "energy_above_hull_meV_per_atom": 46, "magnetic_order": "none"}, "notes_on_the_results": {"notes": ["Within 1.5 eV of the Fermi level the density of states, per eV and atom and averaged over about 0.1 eV, is highest (0.73) at the lower end of that range. Within 1.5 eV of the Fermi level it is lowest (0.15) at +0.05 eV.", "The remaining notes are on the crystal's structure and ground state.", "Another structure of this formula, one built by analogy with a form of LaCoC₂, in space group Cc, lies 33 meV per atom below the crystal."]}, "run_times": {"this_property": ["Our DFT code, r²SCAN single point with density of states (4 atoms, 9×9×9 k-mesh, 17×17×17 k-mesh for the density of states): 54 s on 4 vCPUs (Intel Xeon)."]}}